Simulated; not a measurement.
{"formula": "SnP15", "space_group": "P-1", "property": "Bader charges", "method": {"name": "r²SCAN+rVV10, with Bader's analysis of the density", "program": "our DFT code", "known_error": "In our tests on over 100 crystals, our DFT code's and VASP's mean charges of an element differed by 0.01 e in the median, and by about 0.3 e at most, in perchlorates, where our DFT code's match a calculation with all the electrons."}, "notes": ["Sites are numbered by element in the order of the structure's list, and are given only where an element's atoms differ by 0.05 e or more.", "A Bader charge is not an oxidation state: in a salt it's usually smaller, and in an alloy it also counts how the atoms share the space.", "Our own script averages the atoms' charges, and gives any maximum of the density on a bond between two like atoms of a non-metal or metalloid to those atoms.", "Electrons between the atoms, as in an electride, count as an atom's unless the density has a maximum there.", "The values leave out spin–orbit coupling."], "caution": "The crystal's structure or ground state is in some doubt; see the notes after the results.", "structure": {"cell": {"a": 6.788, "b": 10.26, "c": 11.355, "alpha": 96.81, "beta": 102.69, "gamma": 114.33}, "sites": [["Sn", "2i", 0.2819, 0.2972, 0.0006], ["P", "2i", 0.0655, 0.4725, 0.7603], ["P", "2i", 0.1536, 0.2921, 0.3634], ["P", "2i", 0.1201, 0.6324, 0.1097], ["P", "2i", 0.0158, 0.7992, 0.8384], ["P", "2i", 0.206, 0.5207, 0.3915], ["P", "2i", 0.1447, 0.8003, 0.5688], ["P", "2i", 0.1518, 0.0135, 0.6399], ["P", "2i", 0.2544, 0.8443, 0.2508], ["P", "2i", 0.2713, 0.7047, 0.8626], ["P", "2i", 0.258, 0.0272, 0.841], ["P", "2i", 0.4119, 0.5775, 0.1361], ["P", "2i", 0.4264, -0.0003, 0.1475], ["P", "2i", 0.5219, 0.6241, 0.3379], ["P", "2i", 0.4254, 0.7886, 0.716], ["P", "2i", 0.5372, 0.8436, 0.3988]], "relaxed_in": "r²SCAN+rVV10", "starting_structure": "a guess, made by putting other elements into another crystal's structure, and relaxing or resizing it with learned potentials"}, "values": {"mean_charges_e": {"Sn": 0.74, "P": -0.05}, "charges_of_unlike_sites_e": {"P1": -0.02, "P2": 0.03, "P3": -0.03, "P4": -0.12, "P5": -0.03, "P6": 0.01, "P7": 0.01, "P8": -0.03, "P9": -0.07, "P10": -0.06, "P11": -0.42, "P12": -0.04, "P13": 0.05, "P14": 0.0, "P15": -0.02}, "mean_basin_volumes_Å3": {"Sn": 25.7, "P": 21.1}}, "ground_state": {"method": "r²SCAN+rVV10", "program": "our DFT code", "energy_above_hull_meV_per_atom": 58, "magnetic_order": "none"}, "notes_on_the_results": {"notes": ["The remaining notes are on the crystal's structure and ground state.", "The crystal's relaxation moved far from the starting structure.", "The ground state's Fermi level lies about 0.7 eV above a gap of about 0.4 eV, with 2 electrons between them for every 32 atoms."]}, "run_times": {"this_property": ["Our DFT code, r²SCAN+rVV10 single point with Bader charges (32 atoms, 140 k-points): 45 s on 16 vCPUs (AMD EPYC)."]}}